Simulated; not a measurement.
{"formula": "La3Ge7", "space_group": "Cmmm", "property": "plasma frequency and Fermi velocity", "method": {"name": "r²SCAN", "program": "The DFT code and BoltzTraP2 26.3.1", "known_error": "In our tests on 28 metals, its plasma frequencies missed the measured ones by 13% in the median and were mostly too high, most of all in the magnets Fe and FeSn, at 1.7 and 2.6 times the measured."}, "notes": ["BoltzTraP2 interpolated the bands from 7392 irreducible k-points. The sums over the Fermi surface are at 300 K, without spin–orbit coupling. The plasma frequency is Drude's, unscreened. All electrons are taken to have one mean free path λ, which isn't calculated. Correlations that make electrons heavier are left out."], "values": {"plasma_frequency_eV": 3.76, "rms_fermi_velocity_1e5_m_per_s": 5.45, "resistivity_times_mean_free_path_1e-16_ohm_m2": 21.0, "lowest_plasma_frequency_eV": 2.29, "highest_plasma_frequency_eV": 4.38, "resistivity_times_mean_free_path_along_best_axis_1e-16_ohm_m2": 15.2, "resistivity_times_mean_free_path_along_worst_axis_1e-16_ohm_m2": 41.9}, "structure": {"cell": {"a": 4.179, "b": 26.193, "c": 4.315}, "sites": [["La", "2a", 0, 0, 0], ["La", "4i", 0, 0.1784, 0], ["Ge", "2c", 0.5, 0, 0.5], ["Ge", "4i", 0, 0.4108, 0], ["Ge", "4j", 0, 0.0899, 0.5], ["Ge", "4j", 0, 0.2788, 0.5]], "relaxed_in": "r²SCAN", "starting_structure": "a guess, made by putting other elements into another crystal's structure, and relaxing or resizing it with learned potentials"}, "ground_state": {"method": "r²SCAN", "program": "dft", "energy_above_hull_meV_per_atom": 141, "magnetic_order": "none"}, "notes_on_the_results": {"notes": ["The plasma frequency is 4.38 eV along a, 4.25 along c and 2.29 along b, with a root mean square of 3.76. On their own k-mesh, these sums have 0.43 states per eV and atom at the Fermi level.", "The resistivity times λ is 15.2 × 10⁻¹⁶ Ω m² along a, 18.6 along c and 41.9 along b, with a harmonic mean of 21.0."]}, "run_times": {"this_property": ["r²SCAN single point with band energies, 15 runs (10 atoms, 200 k-points): from 15 s (bands at 179 k-points) to 60 s (bands at 1,848 k-points) on 16 vCPUs (AMD EPYC), summing to 9.1 min.", "BoltzTraP2, band interpolation and Boltzmann transport, 5 runs (10 atoms, 7 bands): from 5 s (85 irreducible k-points) to 62 s (2,760 irreducible k-points) on 4 vCPUs (AMD EPYC), summing to 88 s.", "BoltzTraP2, band interpolation and Boltzmann transport (10 atoms, 7 bands, 7,392 irreducible k-points): 2.6 min on 32 vCPUs (AMD EPYC).", "Together these used 3.9 vCPU-hours."]}}